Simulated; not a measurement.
{"series": "Tensile strength of grain boundaries of Al (fcc) with Cd", "what_changes": "the boundary, and with it the coverage", "about": "These values are gathered from the members' own records, and the series may have further members that aren't given here. A pair of members is compared in the methods that have both. The methods disagree on it if two put it in opposite orders, each by more than any stated margin, and it's otherwise too close to tell if one is within that margin. Signs are counted likewise. A percentage is null where the mean size is within the margin. Agreement between methods doesn't show that they're right.", "quantities": [{"quantity": "the ideal tensile strength, in GPa", "methods_and_checks": ["Plane-wave PAW DFT in VASP 6.6.1 (our patched build, which its runs name), at 0 K, without vibrations or spin–orbit coupling. A periodic bicrystal is stretched along its boundaries' normal, with its width held at the bulk's and no shear strain, and its atoms are relaxed at each step. The strength is the highest normal stress on that path. r²SCAN, PBEsol and RPBE each have a path of their own, on their own lattice and with their own random shaking. The cell is too small for a crack or a dislocation to start locally, so this is an ideal strength, far above a real one. In our tests, other shaking and a finer k-mesh changed 15 strengths of six boundaries by a median 2%, but one by over 10% (Cu with Bi), and moved Cu's stresses before the peak by up to 9% of its strength, and Al's by about 5%. Merely rerunning an Ir boundary that rearranges changed its strength by up to 12%. Doubling the cell's narrow side lowered the strength of Mo's Σ5 (310) by 11%, and made the Σ3 (111) of Mo and W give way sooner too, but didn't change that of NiAl's Σ5 (310). A second code, our DFT code, with the unstretched cell's height and shear relaxed, gave seven r²SCAN strengths from 5% lower to 0.5% higher. This sort passed its lab check, of the sign of a guest's effect in metals, but with no margin. By the median of two or three boundaries, r²SCAN had the right sign for 36 of 37 pairs of guest and metal that mechanical tests find embrittled, and for 4 of 6 that they find strengthened. Three of those six changes are within 2% of zero, and it wrongly has Th weaken Ir by about 30%. Two more pairs had too few values. Most of the measurements are loose, and the strengths' sizes are unchecked."], "members": [{"member": "Σ5 (210)[001] symmetric tilt boundary, at 5.6 atoms per nm²", "r²SCAN": 8.0, "PBEsol": 8.7, "RPBE": 6.1}, {"member": "Σ7 (321)[-111] symmetric tilt boundary, at 3.4 atoms per nm²", "note": "In RPBE, the boundary with Cd left its starting form before its highest stress, as neighbours slid by over 1 Å, so that is a rearranged structure's.", "r²SCAN": 6.9, "PBEsol": 8.0, "RPBE": 6.1}, {"member": "Σ9 (221)[1-10] symmetric tilt boundary, at 2.1 atoms per nm²", "note": "At its highest point in RPBE the fixed cell also bears a shear stress, of up to 7% of its strength, so grains that were free to slide might give another value. In RPBE, the boundary with Cd left its starting form before its highest stress, as neighbours slid by over 1 Å, so that is a rearranged structure's. In PBEsol, the clean boundary gave way in part before its highest stress, so that is a rearranged structure's, and may depend much on the steps and the shaking. In RPBE, the clean boundary left its starting form before its highest stress, as neighbours slid by over 1 Å, so that is a rearranged structure's.", "r²SCAN": 9.7, "PBEsol": 9.1, "RPBE": 6.2}], "agreement": {"margin": 0.5, "all methods": {"on_each_member's_sign": {"agree": 3, "disagree": 0}, "on_each_pair's_order": {"agree": 0, "disagree": 0, "too_close_to_tell": 3}}, "PBEsol against r²SCAN": {"on_each_member's_sign": {"agree": 3, "disagree": 0}, "on_each_pair's_order": {"agree": 2, "disagree": 0, "too_close_to_tell": 1}, "mean_difference": 0.4, "mean_absolute_difference_as_percent_of_the_mean_size": 9.8, "mean_absolute_difference_in_changes_between_members_as_percent_of_their_mean_size": 60.7}, "RPBE against r²SCAN": {"on_each_member's_sign": {"agree": 3, "disagree": 0}, "on_each_pair's_order": {"agree": 0, "disagree": 0, "too_close_to_tell": 3}, "mean_difference": -2.07, "mean_absolute_difference_as_percent_of_the_mean_size": 25.2, "mean_absolute_difference_in_changes_between_members_as_percent_of_their_mean_size": 96.4}}}, {"quantity": "its change from that of the clean boundary, in per cent", "methods_and_checks": ["Plane-wave PAW DFT in VASP 6.6.1 (our patched build, which its runs name), at 0 K, without vibrations or spin–orbit coupling. A periodic bicrystal is stretched along its boundaries' normal, with its width held at the bulk's and no shear strain, and its atoms are relaxed at each step. The strength is the highest normal stress on that path. r²SCAN, PBEsol and RPBE each have a path of their own, on their own lattice and with their own random shaking. The cell is too small for a crack or a dislocation to start locally, so this is an ideal strength, far above a real one. In our tests, other shaking and a finer k-mesh changed 15 strengths of six boundaries by a median 2%, but one by over 10% (Cu with Bi), and moved Cu's stresses before the peak by up to 9% of its strength, and Al's by about 5%. Merely rerunning an Ir boundary that rearranges changed its strength by up to 12%. Doubling the cell's narrow side lowered the strength of Mo's Σ5 (310) by 11%, and made the Σ3 (111) of Mo and W give way sooner too, but didn't change that of NiAl's Σ5 (310). A second code, our DFT code, with the unstretched cell's height and shear relaxed, gave seven r²SCAN strengths from 5% lower to 0.5% higher. This sort passed its lab check, of the sign of a guest's effect in metals, but with no margin. By the median of two or three boundaries, r²SCAN had the right sign for 36 of 37 pairs of guest and metal that mechanical tests find embrittled, and for 4 of 6 that they find strengthened. Three of those six changes are within 2% of zero, and it wrongly has Th weaken Ir by about 30%. Two more pairs had too few values. Most of the measurements are loose, and the strengths' sizes are unchecked."], "members": [{"member": "Σ5 (210)[001] symmetric tilt boundary, at 5.6 atoms per nm²", "r²SCAN": -26.1, "PBEsol": -20.5, "RPBE": -35.8}, {"member": "Σ7 (321)[-111] symmetric tilt boundary, at 3.4 atoms per nm²", "note": "In RPBE, the boundary with Cd left its starting form before its highest stress, as neighbours slid by over 1 Å, so that is a rearranged structure's.", "r²SCAN": -26.9, "PBEsol": -16.8, "RPBE": -24.9}, {"member": "Σ9 (221)[1-10] symmetric tilt boundary, at 2.1 atoms per nm²", "note": "At its highest point in RPBE the fixed cell also bears a shear stress, of up to 7% of its strength, so grains that were free to slide might give another value. In RPBE, the boundary with Cd left its starting form before its highest stress, as neighbours slid by over 1 Å, so that is a rearranged structure's. In PBEsol, the clean boundary gave way in part before its highest stress, so that is a rearranged structure's, and may depend much on the steps and the shaking. In RPBE, the clean boundary left its starting form before its highest stress, as neighbours slid by over 1 Å, so that is a rearranged structure's.", "r²SCAN": 3.0, "PBEsol": -2.6, "RPBE": -20.8}], "agreement": {"margin": 10.0, "all methods": {"on_each_member's_sign": {"agree": 2, "disagree": 0, "too_close_to_tell": 1}, "on_each_pair's_order": {"agree": 1, "disagree": 0, "too_close_to_tell": 2}}, "PBEsol against r²SCAN": {"on_each_member's_sign": {"agree": 2, "disagree": 0, "too_close_to_tell": 1}, "on_each_pair's_order": {"agree": 2, "disagree": 0, "too_close_to_tell": 1}, "mean_difference": 3.37, "mean_absolute_difference_as_percent_of_the_mean_size": 38.0, "mean_absolute_difference_in_changes_between_members_as_percent_of_their_mean_size": 52.5}, "RPBE against r²SCAN": {"on_each_member's_sign": {"agree": 2, "disagree": 0, "too_close_to_tell": 1}, "on_each_pair's_order": {"agree": 1, "disagree": 0, "too_close_to_tell": 2}, "mean_difference": -10.5, "mean_absolute_difference_as_percent_of_the_mean_size": 63.4, "mean_absolute_difference_in_changes_between_members_as_percent_of_their_mean_size": 86.3}}}]}